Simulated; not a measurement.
{"formula": "Gd5Y11O24", "space_group": "P1", "property": "magnetic ground state among collinear orders", "method": {"name": "r²SCAN", "program": "dft", "known_error": "On compounds whose moments are Gd's in our tests, it told rightly whether a magnet has a net moment or is an antiferromagnet in 74 of 88, and gave a net moment to 14 of the 68 antiferromagnets. Its competing phases and elements may have used one too. Put on one zero, their energies agreed within 0.13 meV per atom in nine of ten, but about one magnetic run in fifty ended in another state."}, "notes": ["The moments are spins alone, and a site's is that within a sphere whose radius is about 0.4 of its atom's shortest bond.", "A label such as Gd1 counts that element's sites, in the structure's order.", "The gap in r²SCAN is typically 20 to 30% too narrow, by our tests."], "caution": "Some of these results are doubtful; see the notes after them.", "structure": {"cell": {"a": 9.228, "b": 9.244, "c": 9.245, "alpha": 109.54, "beta": 109.39, "gamma": 109.44}, "sites": [["Gd", "1a", 0, 0, 0], ["Gd", "1a", 0.0315, 0.749, 0.2183], ["Gd", "1a", 0.3143, 0.7803, 0.0315], ["Gd", "1a", 0.7489, 0.2802, 0.9668], ["Gd", "1a", 0.8125, 0.7807, 0.5308], ["Y", "1a", 0.0319, 0.2493, 0.716], ["Y", "1a", 0.065, 0.5633, 0.5007], ["Y", "1a", 0.2503, 0.2829, 0.4686], ["Y", "1a", 0.2818, 0.0312, 0.7486], ["Y", "1a", 0.283, 0.5313, 0.2512], ["Y", "1a", 0.4971, 0.4965, 0.9981], ["Y", "1a", 0.5307, 0.8125, 0.7818], ["Y", "1a", 0.5318, 0.3134, 0.2823], ["Y", "1a", 0.5645, 0.0647, 0.4996], ["Y", "1a", 0.7793, 0.5295, 0.7479], ["Y", "1a", 0.782, 0.032, 0.2505], ["O", "1a", 0.011, 0.3024, 0.4891], ["O", "1a", 0.0134, 0.488, 0.2212], ["O", "1a", 0.0224, 0.0033, 0.2646], ["O", "1a", 0.0449, 0.8022, 0.4822], ["O", "1a", 0.0487, 0.7673, 0.9748], ["O", "1a", 0.055, 0.0452, 0.7913], ["O", "1a", 0.2385, 0.4962, 0.9794], ["O", "1a", 0.2532, 0.2635, 0.2114], ["O", "1a", 0.2717, 0.7927, 0.7793], ["O", "1a", 0.2926, 0.2701, 0.7174], ["O", "1a", 0.3157, 0.8015, 0.2938], ["O", "1a", 0.3243, 0.5628, 0.5211], ["O", "1a", 0.5089, 0.0179, 0.7049], ["O", "1a", 0.5105, 0.2914, 0.5208], ["O", "1a", 0.5167, 0.2577, 0.0189], ["O", "1a", 0.5449, 0.0649, 0.2408], ["O", "1a", 0.5501, 0.5704, 0.2779], ["O", "1a", 0.5549, 0.7594, 0.0105], ["O", "1a", 0.7365, 0.7567, 0.7376], ["O", "1a", 0.7474, 0.5405, 0.9865], ["O", "1a", 0.7709, 0.9916, 0.4775], ["O", "1a", 0.7888, 0.0697, 0.0213], ["O", "1a", 0.8123, 0.5172, 0.5094], ["O", "1a", 0.8236, 0.3031, 0.7574]], "relaxed_in": "r²SCAN", "starting_structure": "a guess, made by putting other elements into another crystal's structure, and relaxing or resizing it with learned potentials"}, "values": {"magnetic_order": "ferrimagnetic", "kind_of_order_is_decided_in_this_method": false, "net_moment_μB_per_formula_unit": 7.0, "magnetisation_T": 0.13, "site_moments_μB": {"Gd1": 6.85, "Gd2": -6.84, "Gd3": 6.85, "Gd4": 6.85, "Gd5": -6.85}, "list_of_orders": [{"order": "spins opposed in all of the Gd2–Gd3 pairs at 3.56 Å, all of the Gd2–Gd5 pairs at 4.03 Å, all of the Gd1–Gd4 pairs at 4.03 Å and all of the Gd3–Gd5 pairs at 5.32 Å", "energy_meV_per_magnetic_atom": -2.0}, {"order": "spins opposed in all of the Gd2–Gd3 pairs at 3.56 Å, all of the Gd2–Gd5 pairs at 4.03 Å, all of the Gd1–Gd4 pairs at 4.03 Å and none of the Gd3–Gd5 pairs at 5.32 Å", "energy_meV_per_magnetic_atom": -2.0}, {"order": "spins opposed in all of the Gd2–Gd3 pairs at 3.56 Å, all of the Gd2–Gd5 pairs at 4.03 Å, none of the Gd1–Gd4 pairs at 4.03 Å and all of the Gd3–Gd5 pairs at 5.32 Å", "energy_meV_per_magnetic_atom": -1.9}, {"order": "the ground state's order (spins opposed in all of the Gd2–Gd3 pairs at 3.56 Å, none of the Gd2–Gd5 pairs at 4.03 Å, none of the Gd1–Gd4 pairs at 4.03 Å and all of the Gd3–Gd5 pairs at 5.32 Å)", "energy_meV_per_magnetic_atom": -1.8}, {"order": "parallel spins", "energy_meV_per_magnetic_atom": 0}]}, "ground_state": {"method": "r²SCAN", "program": "dft", "energy_above_hull_meV_per_atom": 1}, "notes_on_the_results": {"notes": ["By their coarse meshes of k-points, the list's energies can be several meV off.", "The magnetic order is undecided, since the lowest states are too close to rank with confidence. One of them has opposed spins and no net moment, and the values are for another. Spins are opposed in all of the Gd2–Gd3 pairs at 3.56 Å and in all of the Gd2–Gd4 pairs at 3.56 Å.", "No state is clearly lower than this one, of those found from 40 collinear starts. The list's distances and energies, per Gd, are from rougher runs with fewer k-points, on the structure relaxed from parallel spins. With the full k-points, and relaxed only where that promised a gain, this state lies 1.8 meV per Gd below parallel spins. Relaxing this order promised next to no gain, so its structure is the one to which the parallel start relaxed. The gap depends on the order: in r²SCAN and on the same k-points, another state, with opposed spins and no net moment, has a gap that is 0.05 eV wider. The list leaves out further states, from −1.9 up."]}}